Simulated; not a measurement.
{"material": "amorphous Si₅₉Ta₂₈Al₁₃ oxynitride with 24% N", "family": "silicate, aluminate and oxynitride glasses", "design": {"Al": 13, "Mg": 0, "Sr": 0, "La": 0, "Y": 0, "Sc": 0, "Ta": 28, "Ti": 0, "nitrogen": 24}, "nominal_atomic_percent": {"Si": 20.68, "Ta": 9.81, "Al": 4.56, "O": 49.36, "N": 15.59}, "method": "One small cell of this glass, which a learned potential quenched from the melt. r²SCAN in the DFT code relaxed the atoms without spin, in a cell whose volume the potential had set, and HSE06 was run on the result. A gap lies between a cell's highest filled and lowest empty levels at Γ, so tail and defect states count. The formation energy is from the elements' crystals and O₂ and N₂ molecules, with no correction. The quench is many orders of magnitude faster than any real melt's, and the glass has no hydrogen or pores, so a deposited film may be denser or lighter. This composition may crystallise, unmix or lose nitrogen when it is really melted.", "check_against_measurements": "None of these values has been checked against measurements.", "atoms_in_the_cell": {"Al": 4, "N": 12, "O": 40, "Si": 16, "Ta": 8}, "shows_crystalline_order": false, "formation_energy_ev_per_atom": -2.41, "r2scan_gap_ev": 2.725, "hse06_gap_ev": 3.701, "relaxation": {"converged": true, "steps": 10, "energy_change_ev": -0.3, "largest_force_left_ev_per_angstrom": 0.041}, "structure_from_the_learned_potential": {"cubic_cell_side_angstrom": 10.426, "positions_angstrom": {"Al": [[0.82, 3.608, 3.095], [5.731, 9.524, 4.34], [1.719, 10.096, 7.316], [7.432, 1.64, 2.902]], "N": [[0.807, 10.185, 2.874], [7.188, 1.306, 9.528], [5.674, 8.983, 2.536], [5.182, 6.9, 0.535], [7.108, 4.783, 10.317], [2.173, 4.336, 2.062], [4.453, 3.209, 3.064], [4.541, 4.237, 0.511], [2.557, 6.156, 10.378], [4.067, 6.159, 2.715], [6.971, 3.284, 2.156], [2.985, 8.504, 1.796]], "O": [[8.415, 6.635, 8.984], [0.027, 8.042, 9.436], [2.877, 4.524, 4.741], [8.867, 7.044, 5.216], [1.032, 2.398, 4.426], [0.362, 2.4, 1.869], [8.084, 9.095, 10.173], [9.806, 0.545, 0.01], [2.213, 8.479, 7.959], [4.619, 2.066, 8.864], [1.354, 7.584, 4.252], [0.099, 4.915, 4.082], [9.406, 10.018, 5.405], [5.975, 0.986, 3.959], [6.283, 6.629, 4.327], [8.171, 1.159, 7.085], [4.052, 9.065, 4.736], [5.039, 4.481, 6.068], [2.941, 3.524, 7.327], [7.527, 6.08, 2.171], [2.435, 1.037, 8.074], [8.495, 8.866, 7.631], [2.329, 3.235, 9.809], [5.027, 10.046, 10.104], [1.669, 10.147, 5.445], [5.183, 1.635, 1.009], [9.057, 3.197, 8.67], [3.962, 2.11, 5.397], [7.727, 0.48, 1.651], [8.878, 1.654, 3.84], [9.334, 4.551, 1.02], [5.253, 5.436, 8.523], [0.076, 0.033, 7.702], [2.585, 0.561, 0.636], [0.362, 5.346, 9.15], [6.989, 6.115, 6.712], [6.808, 8.772, 5.482], [0.93, 6.347, 6.888], [3.608, 0.58, 3.087], [6.834, 3.452, 7.562]], "Si": [[7.748, 4.618, 1.479], [8.188, 0.262, 0.146], [3.666, 3.655, 5.9], [7.237, 7.205, 5.51], [8.851, 8.185, 9.07], [2.771, 4.418, 0.442], [9.107, 10.238, 6.977], [3.031, 2.424, 8.546], [7.785, 2.276, 8.201], [3.522, 6.942, 1.192], [5.336, 3.19, 1.611], [4.461, 1.742, 3.911], [5.515, 1.166, 9.849], [5.537, 5.416, 10.129], [3.431, 4.635, 3.176], [6.077, 4.874, 7.232]], "Ta": [[1.428, 6.955, 8.795], [0.836, 0.781, 1.207], [0.04, 0.811, 4.346], [0.198, 6.397, 5.161], [9.014, 4.876, 9.569], [5.886, 7.05, 2.483], [4.216, 9.945, 1.433], [2.385, 9.148, 3.876]]}}, "structure_relaxed_by_dft": {"cubic_cell_side_angstrom": 10.426, "positions_angstrom": {"Al": [[0.884, 3.613, 3.204], [5.733, 9.488, 4.307], [1.771, 10.109, 7.391], [7.38, 1.664, 2.878]], "N": [[0.794, 10.213, 2.912], [7.187, 1.288, 9.53], [5.67, 8.985, 2.521], [5.204, 6.886, 0.479], [7.102, 4.769, 10.258], [2.171, 4.294, 2.072], [4.449, 3.194, 3.055], [4.531, 4.252, 0.514], [2.544, 6.111, 10.34], [4.041, 6.182, 2.662], [6.956, 3.319, 2.137], [3.005, 8.491, 1.606]], "O": [[8.418, 6.633, 9.015], [0.052, 8.033, 9.467], [2.874, 4.5, 4.713], [8.836, 7.033, 5.201], [0.995, 2.397, 4.548], [0.308, 2.381, 2.027], [8.105, 9.08, 10.216], [9.795, 0.559, 0.042], [2.226, 8.481, 7.992], [4.66, 2.153, 8.899], [1.356, 7.642, 4.25], [0.129, 4.945, 4.134], [9.482, 10.049, 5.452], [5.948, 0.977, 3.953], [6.282, 6.582, 4.245], [8.241, 1.166, 7.111], [4.058, 8.998, 4.746], [5.052, 4.391, 6.025], [2.94, 3.519, 7.312], [7.552, 6.132, 2.062], [2.538, 1.026, 8.12], [8.556, 8.887, 7.676], [2.32, 3.234, 9.801], [4.977, 10.074, 10.08], [1.731, 10.179, 5.498], [5.196, 1.638, 1.018], [9.084, 3.146, 8.731], [3.897, 2.071, 5.371], [7.709, 0.482, 1.659], [8.79, 1.691, 3.862], [9.328, 4.535, 0.997], [5.208, 5.366, 8.475], [0.135, 0.054, 7.753], [2.561, 0.664, 0.725], [0.336, 5.359, 9.042], [6.958, 6.076, 6.673], [6.79, 8.726, 5.474], [0.914, 6.43, 6.851], [3.581, 0.506, 3.142], [6.886, 3.45, 7.555]], "Si": [[7.722, 4.642, 1.427], [8.184, 0.25, 0.162], [3.648, 3.618, 5.872], [7.184, 7.149, 5.456], [8.855, 8.169, 9.103], [2.762, 4.402, 0.45], [9.174, 10.248, 7.029], [3.067, 2.446, 8.552], [7.808, 2.269, 8.218], [3.544, 6.925, 1.106], [5.326, 3.195, 1.594], [4.441, 1.729, 3.894], [5.512, 1.182, 9.86], [5.536, 5.403, 10.077], [3.452, 4.651, 3.152], [6.059, 4.824, 7.203]], "Ta": [[1.431, 6.955, 8.789], [0.812, 0.807, 1.257], [10.375, 0.879, 4.318], [0.185, 6.467, 5.147], [9.032, 4.856, 9.566], [5.896, 7.057, 2.413], [4.183, 9.925, 1.406], [2.382, 9.238, 4.013]]}}, "run_times": ["a learned potential's quench at 7 K/ps in LAMMPS, 4 melts to a run, 4 runs (399 to 402 atoms): 3,149 to 3,782 s each on 4 vCPUs (AMD EPYC, Intel Xeon).", "a learned potential's quench of 6 small cells in LAMMPS (80 atoms): 224 s on 4 vCPUs (AMD EPYC).", "r²SCAN relaxation, 6 runs (80 atoms): 29 to 86 s each on 16 vCPUs (AMD EPYC, Intel Xeon).", "r²SCAN single point, 6 runs (80 atoms): 6 to 9 s each on 16 vCPUs (AMD EPYC, Intel Xeon).", "HSE06 single point, 6 runs (80 atoms): 13 to 34 s each on 16 vCPUs (AMD EPYC, Intel Xeon)."]}